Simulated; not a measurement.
{"material": "P-3m1 GeSb₄Te₇(0001) on P6₃/mmc Zr₂N₂S(0001)", "family": "junctions of semiconductors and insulators", "design": {"substrate": "Zr2N2S", "film": "GeSb4Te7", "fit": 1}, "method": "Our DFT code. r²SCAN+rVV10 with PAW at 480 eV and a dipole correction, on two stoichiometric slabs that meet at one interface, in vacuum. A metal's slab is about 12 Å thick, and another's about 18 to 22 Å, or less in the densest crystals. The learned potential PET-MAD, with D3, thins the strained film, relaxes each slab's far face, and searches the placings of a few stored endings. It moves a magnetic metal, and some other magnets, only as a whole, and those thin as a usual metal does. For up to three pairs of endings, DFT then relaxes up to 6 Å on each side of the interface, with the rest of the film rigid, and the same atoms of each slab alone. The values are those of the pair with the highest work of separation less the cost of its two cuts, which is the potential's less what the bare slabs gain in DFT. Band edges are the unstrained bulk crystals' in HSE06, plus spin–orbit shifts from r²SCAN in VASP where an element is as heavy as Cu (in a magnet, only with Se, Br, Te or I). They are lined up by the atoms' potentials in each slab's middle, and followed to the interface along any field there. Where a metal's carriers enter r²SCAN's own bands, they are read just behind the relaxed atoms. The crystals were relaxed once beforehand in VASP's r²SCAN+rVV10, and PET-MAD ranked their faces.", "check_against_measurements": {"summary": "The valence offsets were compared with published measurements on 103 pairs, whatever face was measured, and the conduction offsets on 40, many of them derived from measured gaps. They were 0.91 and 0.93 eV off (root mean square). Half of the valence offsets were within 0.38 eV, but 19 missed by over 1 eV, and the worst by 3.9 eV. Sorted afterwards, those with a face that is said to be made neutral by a partly filled plane, or with a warning of a field, did no better than predicting no change, and those with a gap of over 6 eV were about 1.2 eV off. The work and the dipole are unchecked. About a fifth of the library was added after this comparison: most of its magnets, ordered alloys and semimetals, every crystal of over 24 atoms, and those with Pr, Nd or a noble gas.", "properties": {"valence offset": {"bar": "missed, with a mean error in a change of 0.92 eV, against a bar of 0.35 and 1.76 for predicting no change", "least_change_taken_as_resolved": "0.95 eV"}, "conduction offset": {"bar": "missed, with a mean error in a change of 0.70 eV, against a bar of 0.35 and 1.42 for predicting no change", "least_change_taken_as_resolved": "0.95 eV"}}}, "no_result": "The band edges of bulk GeSb₄Te₇ couldn't be calculated, so no DFT was run on the interface. The electrons did not reach self-consistency.", "run_times": ["structure search with the learned potential PET-MAD and D3 (116 atoms): 168 s on 16 vCPUs (AMD EPYC).", "r²SCAN+rVV10 potentials and edges of a bulk crystal in our DFT code, 2 runs (10 to 12 atoms): 8 to 17 s each on 16 vCPUs (AMD EPYC).", "HSE06 band edges of a bulk crystal in our DFT code, 2 runs (10 to 12 atoms): 9 to 36 s each on 16 vCPUs (AMD EPYC)."]}